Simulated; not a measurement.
{"reaction": "Hf(CH3O)(MeCp)2(CH3) + cyclo[CH2SiH2CH2SiH2] → Hf(CH2SiH2CH2SiH2OCH3)(MeCp)2(CH3)", "site": "cyclo[CH2SiH2CH2SiH2] stands for a carbosilane ring of two Si. The surface is a low-k SiOCH.", "what": "Exchange, which opens the ring. It breaks Hf–O and Si–C, and makes Hf–C and Si–O.", "abbreviations": {"MeCp": "methylcyclopentadienyl, C6H7"}, "about": "In area-selective deposition, unwanted growth often starts at a few sites or flaws of the surface that should stay bare. This is one first reaction at such a site, of a precursor, a fragment of one, an inhibitor, a co-reactant or a by-product. The second reactant is a small molecule that stands for one site of a surface, and its other groups only cap the bonds that would go on into the solid. It's free in the gas, so it lacks the solid's stiffness, crowding and neighbouring sites, and a cap that bends round and binds can set a value or a trend. Each molecule is taken as a monomer, though some dimerise, as many of Al's do. The entropies and rates are those of two free molecules, so they don't give a chance of sticking to a surface. The reaction was listed by rule, so the same pair may react faster in another way, and its molecules may never have been made. A complex may be held by a cap, and needn't be the lowest. Formulas show which atoms were joined at the start, and no multiple bonds.", "method": {"program": "PySCF 2.15.1, in Gaussian basis sets with density fitting. Elements beyond Kr have scalar-relativistic core potentials, and lighter ones no relativity.", "search": "The learned potential OrbMol-v2 searched each molecule's shapes, conformers and spins. It sought the path from random guesses with the bonds half made, and by drawing the free molecules together, and followed each saddle down on both sides. Isomers of one complex are taken to interconvert freely.", "structures": "The lowest few forms of each molecule and the lowest path's saddles were relaxed in ωB97X-D3(BJ), in def2-TZVP with def2-SVP on C and H. So were that path's intermediates, and the reactants' complex and the deepest one where the potential binds them by over 34 kJ/mol, in one whole spin. That functional also gave the harmonic vibrations (by finite differences), the dipoles, the Mayer bond orders and the Hirshfeld charges, whose free atoms are spherical, spin-restricted Hartree–Fock ones.", "energies": "Single points on those structures in def2-TZVPD, with no counterpoise correction. ωB97M-V is the main method, and each molecule has the spin that is lowest in it. Open shells are unrestricted, and so is a singlet saddle, pair's complex or molecule with a partly filled d shell, where ωB97X-D3(BJ) finds that lower. Those states were tested for stability only in that functional, from which the others start. The d⁰ molecules of Cr, Ru and Os were tested too, unless a doubt says otherwise, but are taken as open shells only where all four functionals prefer that by 8 kJ/mol or more, since exact exchange favours it. Other singlet molecules are restricted and untested. r²SCAN has no exact exchange, and usually puts barriers too low. Spin–orbit coupling is left out, but for the levels of free O, OH and halogen atoms, which are from separate first-order PBE0 runs in our DFT code.", "thermal_terms": "Ideal gases at 1 bar, of rigid rotors with unscaled harmonic vibrations, each in one conformer. The entropy of modes under about 100 cm⁻¹ is damped by Grimme's formula. All the methods share these terms.", "rates": "Transition-state theory from the free reactants over each saddle, with Eckart's tunnelling. That is in series with their meeting, as hard spheres 5 Å across, and with the products' parting, by detailed balance with such a meeting (or for a single product, with its falling apart at kT/h). They're forward rates, in the limit of high pressure, with any complex in a steady state. An error of 10 kJ/mol changes one eightfold at 300 °C. The shared entropies' error can be tenfold too, and isn't in the spread."}, "known_errors": ["Against measurements on small molecules, ωB97M-V missed three of our five marks. Its reaction enthalpies are off by 7 kJ/mol on average (8%) in 27 cases with no transition metal, which passed, and by 20 (24%) in 14 with one, which missed. Its 16 rates of abstraction are off threefold on average, which passed. Its 12 other rates are off twentyfold, and their changes between like cases by 106%, which missed. The worst are its only two of transition metals: Ti(NMe2)4 with NH3 is ten million times too slow, for no known reason, and Fe(CO)4 with H2, which changes spin, 20,000 times too fast. Its 20 activation energies are off by 7 kJ/mol (42%), which missed. In that order CCSD(T), which lacks that Ti case, is off by 6%, 16%, elevenfold, eightfold and 21%. Four more cases have no calculated rate. Nearly all the rates are of silanes and germanes, and none is of Mo, W, Ru, Rh or Ir, nor of an exchange between centres, a silylation, an addition to an oxo or a transfer of O.", "In 47 random cases with a rate, most of them small, a separate search from other random starts gave one over ten times higher in 1 (2%), by 300,000 times, and over ten times lower in 2.", "DFT refines only the potential's lowest saddle for a stage, unless that fails. ", "No site's model was checked against a measurement on a surface. So a small difference between two sites may be chance."], "molecules": {"Hf(CH3O)(MeCp)2(CH3)": {"spin": "singlet", "reacting_bonds": ["Hf–O 1.95 Å, order 1.03"], "charges_e": ["Hf +0.56"], "dipole_D": 1.67, "symmetry_number": 1}, "cyclo[CH2SiH2CH2SiH2]": {"spin": "singlet", "reacting_bonds": ["Si–C 1.89 Å, order 1.03"], "charges_e": ["Si +0.34"], "dipole_D": 0.4, "symmetry_number": 2}, "Hf(CH2SiH2CH2SiH2OCH3)(MeCp)2(CH3)": {"spin": "singlet", "reacting_bonds": ["Hf–C 2.26 Å, order 0.93", "Si–O 1.66 Å, order 1.06"], "charges_e": ["Hf +0.53", "Si +0.38"], "dipole_D": 1.66, "symmetry_number": 1}}, "the_parted_bond_in_the_product": "Hf–O 4.98 Å, order 0.00", "reaction_enthalpy_at_298_K_kJ_mol": {"ωB97M-V": -49.7, "PW6B95-D3(BJ)": -42.8, "PBE0-D3(BJ)": -44.5, "r²SCAN-D4": -38.6, "range": "11.1 kJ/mol, 25% of their mean size", "signs": "agree"}, "of_which_zero_point_kJ_mol": 8.5, "reaction_entropy_at_298_K_J_mol_K": -186.6, "ωB97M-V_reaction_free_energy_at_1_bar_kJ_mol": {"100 °C": 20.7, "200 °C": 40.3, "300 °C": 59.9, "400 °C": 79.5}, "paths": [{"whole_spin": "singlet", "tries": 232, "path": "The lowest found. A lower one may exist.", "stages": [{"saddle_between": "an intermediate with both the old and the new bonds and the product, by descents in DFT", "imaginary_mode_cm-1": "37i", "enthalpy_over_the_free_reactants_at_298_K_kJ_mol": {"ωB97M-V": 68.8, "PW6B95-D3(BJ)": 55.7, "PBE0-D3(BJ)": 69.9, "r²SCAN-D4": 80.2, "range": "24.5 kJ/mol, 36% of their mean size", "signs": "agree"}, "of_which_zero_point_kJ_mol": 17.1, "entropy_at_298_K_J_mol_K": -238.5, "parting": ["Hf–O 2.25 Å, order 0.41", "Si–C 2.01 Å, order 0.79"], "forming": ["Hf–C 2.59 Å, order 0.44", "Si–O 1.83 Å, order 0.61"], "other_bonds_between_the_two": ["Hf–H 2.30 Å, order 0.12"], "charge_on_the_first_reactants_atoms_e": 0.2, "structure_Å": "Hf 0.00 0.00 0.00; C 1.76 0.20 1.47; H 1.53 0.87 2.32; H 2.06 -0.77 1.92; H 2.66 0.61 0.99; C 2.59 1.97 -1.58; H 3.26 1.74 -0.73; H 2.77 1.22 -2.36; H 2.88 2.95 -1.98; C 1.16 1.99 -1.14; C 0.03 1.66 -1.93; H 0.08 1.28 -2.95; C -1.14 1.87 -1.17; H -2.17 1.72 -1.51; C -0.75 2.38 0.09; H -1.41 2.70 0.89; C 0.66 2.44 0.12; H 1.27 2.79 0.94; C 0.13 -3.20 1.76; H 0.20 -3.82 0.86; H 1.15 -2.93 2.07; H -0.32 -3.81 2.56; C -0.71 -1.97 1.51; C -1.71 -1.82 0.52; H -1.93 -2.55 -0.25; C -2.33 -0.55 0.68; H -3.14 -0.15 0.08; C -1.72 0.07 1.81; H -2.00 1.03 2.24; C -0.73 -0.79 2.31; H -0.10 -0.61 3.17; C -1.64 -1.11 -2.64; H -1.68 -0.19 -3.26; H -2.52 -1.12 -1.97; H -1.69 -1.98 -3.31; O -0.45 -1.16 -1.87; C 1.23 -3.19 -3.06; H 1.61 -3.52 -4.04; H 0.28 -3.71 -2.83; Si 1.13 -1.33 -2.77; H 0.49 -0.56 -3.91; H 2.55 -0.92 -3.18; C 1.88 -1.52 -0.92; H 1.37 -1.85 0.01; H 2.76 -0.93 -0.64; Si 2.40 -3.22 -1.61; H 2.18 -4.30 -0.61; H 3.83 -3.24 -2.00"}]}], "rates": {"°C": [100, 200, 300, 400], "log10_rate_constant_cm3_per_molecule_and_s": {"ωB97M-V": [-28.4, -26.1, -24.6, -23.5], "PW6B95-D3(BJ)": [-26.6, -24.7, -23.4, -22.5], "PBE0-D3(BJ)": [-28.6, -26.3, -24.7, -23.6], "r²SCAN-D4": [-30.0, -27.4, -25.7, -24.4], "range": [3.4, 2.7, 2.3, 1.9]}, "ωB97M-V_log10_chance_per_collision": [-18.9, -16.6, -15.1, -14.1], "ωB97M-V_limited_at_300_°C_by": "a saddle", "ωB97M-V_tunnelling_factor_at_the_highest_saddle": [1.0, 1.0, 1.0, 1.0]}, "doubts": ["Some of these results are doubtful; see the notes after them."], "notes_on_the_results": {"doubts": ["In DFT the singlet path stops at an intermediate, and the rest of the way wasn't followed, so a higher saddle may have been missed."]}, "run_times": ["search over shapes, conformers and spins, with the learned potential OrbMol-v2, 2 runs (36 to 48 atoms): 297 to 682 s each on 16 vCPUs (AMD EPYC).", "ωB97X-D3(BJ) relaxations and vibrations, and single points in four functionals, in PySCF (36 atoms): 8,254 s on 16 vCPUs (AMD EPYC).", "search over shapes, conformers and spins, with the learned potential OrbMol-v2 (12 atoms): 24 s on 4 vCPUs (AMD EPYC).", "ωB97X-D3(BJ) relaxations and vibrations, and single points in four functionals, in PySCF (12 atoms): 348 s on 4 vCPUs (AMD EPYC).", "ωB97X-D3(BJ) relaxations and vibrations, and single points in four functionals, in PySCF (48 atoms): 13,453 s on 32 vCPUs (AMD EPYC).", "search for a reaction's path, with the learned potential OrbMol-v2 (48 atoms): 5,266 s on 16 vCPUs (AMD EPYC).", "a saddle search in PySCF, with no result as it passed its time limit: 60,004 s on 32 vCPUs (AMD EPYC).", "ωB97X-D3(BJ) saddle search and vibrations, and single points in four functionals, in PySCF (48 atoms): 38,225 s on 60 vCPUs (Intel Xeon).", "search for a reaction's path, with the learned potential OrbMol-v2 (48 atoms): 5,358 s on 32 vCPUs (AMD EPYC)."]}